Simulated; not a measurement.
{"series": "Single impacts of Ar at 5 eV on graphite(0001), at 45° from the normal", "what_changes": "the aim, and with it the azimuth", "about": "These values are gathered from the members' own records, and the series may have further members that aren't given here. A pair of members is compared in the methods that have both. The methods disagree on it if two put it in opposite orders, each by more than any stated margin, and it's otherwise too close to tell if one is within that margin. Signs are counted likewise. A percentage is null where the mean size is within the margin. Agreement between methods doesn't show that they're right.", "quantities": [{"quantity": "the share of its energy that the projectile takes away, in %", "methods_and_checks": ["Each value is from one trajectory of a neutral atom into a slab at rest, by Born–Oppenheimer dynamics in VASP in the functional that is named. In r²SCAN this method passed our check against measured scattering and trapping of noble gases on graphite, which doesn't test damage or sputtering. The periodic cells are small, which can change what leaves and the damage. Such cells were tested against much larger ones with Ar, on a learned potential. Where either cell lost an atom off its top, both lost as many in about 70%. The counts of broken bonds differed by 28% of their mean. Bonds are judged by distance."], "members": [{"member": "point 1 of an evenly scattered sequence", "note": "In r²SCAN: The Ar is reflected, and keeps 2.72 eV (54.4% of its energy). Nothing else leaves within 224 fs. No bond is left broken or new. Its own record lists a doubt.", "r²SCAN": 54.4}, {"member": "point 2 of an evenly scattered sequence", "note": "In r²SCAN: The Ar is reflected, and keeps 2.69 eV (53.8% of its energy). Nothing else leaves within 231 fs. No bond is left broken or new. Its own record lists a doubt.", "r²SCAN": 53.8}, {"member": "point 3 of an evenly scattered sequence", "note": "In r²SCAN: The Ar is reflected, and keeps 2.76 eV (55.2% of its energy). Nothing else leaves within 218 fs. No bond is left broken or new. Its own record lists a doubt.", "r²SCAN": 55.2}, {"member": "point 4 of an evenly scattered sequence", "note": "In r²SCAN: The Ar is reflected, and keeps 2.77 eV (55.4% of its energy). Nothing else leaves within 224 fs. No bond is left broken or new. Its own record lists a doubt.", "r²SCAN": 55.4}, {"member": "point 5 of an evenly scattered sequence", "note": "In r²SCAN: The Ar is reflected, and keeps 2.71 eV (54.3% of its energy). Nothing else leaves within 218 fs. No bond is left broken or new. Its own record lists a doubt.", "r²SCAN": 54.3}, {"member": "point 6 of an evenly scattered sequence", "note": "In r²SCAN: The Ar is reflected, and keeps 2.70 eV (53.9% of its energy). Nothing else leaves within 229 fs. No bond is left broken or new. Its own record lists a doubt.", "r²SCAN": 53.9}]}, {"quantity": "the projectile's greatest depth beneath the host's highest atom, in Å", "methods_and_checks": ["Each value is from one trajectory of a neutral atom into a slab at rest, by Born–Oppenheimer dynamics in VASP in the functional that is named. In r²SCAN this method passed our check against measured scattering and trapping of noble gases on graphite, which doesn't test damage or sputtering."], "members": [{"member": "point 1 of an evenly scattered sequence", "note": "Its own record lists a doubt.", "r²SCAN": -2.02}, {"member": "point 2 of an evenly scattered sequence", "note": "Its own record lists a doubt.", "r²SCAN": -2.01}, {"member": "point 3 of an evenly scattered sequence", "note": "Its own record lists a doubt.", "r²SCAN": -2.01}, {"member": "point 4 of an evenly scattered sequence", "note": "Its own record lists a doubt.", "r²SCAN": -2.0}, {"member": "point 5 of an evenly scattered sequence", "note": "Its own record lists a doubt.", "r²SCAN": -2.01}, {"member": "point 6 of an evenly scattered sequence", "note": "Its own record lists a doubt.", "r²SCAN": -2.01}]}, {"quantity": "the greatest kinetic energy of any of the slab's atoms, in eV", "methods_and_checks": ["Each value is from one trajectory of a neutral atom into a slab at rest, by Born–Oppenheimer dynamics in VASP in the functional that is named. In r²SCAN this method passed our check against measured scattering and trapping of noble gases on graphite, which doesn't test damage or sputtering."], "members": [{"member": "point 1 of an evenly scattered sequence", "note": "Its own record lists a doubt.", "r²SCAN": 0.37}, {"member": "point 2 of an evenly scattered sequence", "note": "Its own record lists a doubt.", "r²SCAN": 0.43}, {"member": "point 3 of an evenly scattered sequence", "note": "Its own record lists a doubt.", "r²SCAN": 0.32}, {"member": "point 4 of an evenly scattered sequence", "note": "Its own record lists a doubt.", "r²SCAN": 0.32}, {"member": "point 5 of an evenly scattered sequence", "note": "Its own record lists a doubt.", "r²SCAN": 0.32}, {"member": "point 6 of an evenly scattered sequence", "note": "Its own record lists a doubt.", "r²SCAN": 0.43}]}, {"quantity": "the potential energy at the step with the greatest force on the projectile, in eV", "methods_and_checks": ["Single points in VASP on structures from one r²SCAN trajectory for each member, counted from the slab at rest and the projectile far away. All the methods share those structures, and what an impact leaves is partly chance, so their agreement doesn't make a jump between members a trend. No such energy has been checked against a measurement."], "members": [{"member": "point 1 of an evenly scattered sequence", "note": "Its own record lists a doubt.", "r²SCAN": 1.73, "r²SCAN+rVV10": 1.6, "PBEsol": 1.58, "RPBE": 1.99}, {"member": "point 2 of an evenly scattered sequence", "note": "Its own record lists a doubt.", "r²SCAN": 1.75, "r²SCAN+rVV10": 1.61, "PBEsol": 1.59, "RPBE": 2.03}, {"member": "point 3 of an evenly scattered sequence", "note": "Its own record lists a doubt.", "r²SCAN": 1.77, "r²SCAN+rVV10": 1.64, "PBEsol": 1.61, "RPBE": 2.04}, {"member": "point 4 of an evenly scattered sequence", "note": "Its own record lists a doubt.", "r²SCAN": 1.92, "r²SCAN+rVV10": 1.79, "PBEsol": 1.74, "RPBE": 2.19}, {"member": "point 5 of an evenly scattered sequence", "note": "Its own record lists a doubt.", "r²SCAN": 1.86, "r²SCAN+rVV10": 1.74, "PBEsol": 1.7, "RPBE": 2.13}, {"member": "point 6 of an evenly scattered sequence", "note": "Its own record lists a doubt.", "r²SCAN": 1.71, "r²SCAN+rVV10": 1.58, "PBEsol": 1.56, "RPBE": 1.99}], "agreement": {"margin": 0.2, "all methods": {"on_each_member's_sign": {"agree": 6, "disagree": 0}, "on_each_pair's_order": {"agree": 0, "disagree": 0, "too_close_to_tell": 15}}, "r²SCAN+rVV10 against r²SCAN": {"on_each_member's_sign": {"agree": 6, "disagree": 0}, "on_each_pair's_order": {"agree": 1, "disagree": 0, "too_close_to_tell": 14}, "mean_difference": -0.13, "mean_absolute_difference_as_percent_of_the_mean_size": 7.3, "mean_absolute_difference_in_changes_between_members_as_percent_of_their_mean_size": null}, "PBEsol against r²SCAN": {"on_each_member's_sign": {"agree": 6, "disagree": 0}, "on_each_pair's_order": {"agree": 0, "disagree": 0, "too_close_to_tell": 15}, "mean_difference": -0.16, "mean_absolute_difference_as_percent_of_the_mean_size": 8.9, "mean_absolute_difference_in_changes_between_members_as_percent_of_their_mean_size": null}, "RPBE against r²SCAN": {"on_each_member's_sign": {"agree": 6, "disagree": 0}, "on_each_pair's_order": {"agree": 0, "disagree": 0, "too_close_to_tell": 15}, "mean_difference": 0.272, "mean_absolute_difference_as_percent_of_the_mean_size": 15.2, "mean_absolute_difference_in_changes_between_members_as_percent_of_their_mean_size": null}}}]}